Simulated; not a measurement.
{"property": "local vibrational modes of a defect", "host": "zinc-blende GaP", "formula": "GaP", "defect": "Mg on a site of Ga paired with O on a site of P", "symbol": "Mg_Ga–O_P", "charge": "-2", "space_group_of_the_host": "F-43m", "series": ["Local modes of O on a site of P paired with another defect, in zinc-blende GaP", "Local modes of Mg_Ga–O_P in zinc-blende GaP, by charge", "Local modes of Mg_Ga–O_P(-2) across hosts"], "method": "Every value is calculated by DFT, and not measured, in the plane-wave PAW program VASP 6.6.1, and is in the meta-GGA r²SCAN unless it's under another method's name. The cell has 64 sites, on the lattice of r²SCAN in our DFT code, with a shifted 2×2×2 k-mesh, a cutoff of 500 eV and the PAW files Ga_d_GW, Mg, O_GW_new and P_GW. Its charge has a uniform background, and its forces no correction for that. Each run began with a rough one in PBEsol, from neutral atoms, whose mismatch in charge can set off a BRMIX warning there. The form and spin that it starts from were the lowest at this charge in HSE06, in a search of many sites, shapes and spins in our DFT code, on an earlier build, in which this charge is stable for some Fermi levels. That leaves out states whose carrier spreads into the host's bands. Such a search misses a lower form in about 4% of cases. r²SCAN relaxed that start, and moved each light atom (O#1 and Mg#2) by ±0.02 Å along three axes. The other force constants began as the perfect supercell's in r²SCAN, with guessed springs for new bonds. Those that a local mode needs were then calculated, by further moves along it, until at least 95% of it lay along calculated moves. That analysis is by our own code. To compare methods, r²SCAN, the screened hybrid HSE06 and the GGAs PBEsol and RPBE were each set to relax the defect in a cell of 64 sites with one k-point, and to move it there along the highest of those modes, up to three (only the highest of a degenerate set), allowing for a small change in their shape. All keep that one lattice. Each method's own would change its values. There is no dispersion term, spin–orbit coupling, temperature or zero-point expansion of the lattice.", "lab_check": "For modes of heavier atoms, r²SCAN passed a check against 45 measured lines in semiconductors, with none in an oxide. It found no mode for one. Its harmonic values of the rest were 2.0% off on average and 9% at worst, and its changes between defects in one host were 8% off, with the right sign in 269 of the 270 that were over 3%. HSE06 was about 2% off, and PBEsol and RPBE 3 to 4% too low. Over both H and heavier atoms, 45 isotope shifts were 4.6% off. Most of the measured lines were read in abstracts, reviews and tables, and no mode in a gap of the host's bands was among them.", "known_error": "No larger cell was tried in this host. In silicon, a cell of this size with this k-mesh mostly gave wavenumbers up to 3% lower than one of 216 sites, and another structure for H beside Pt or Ag. Harder PAW files at 950 eV changed 115 defects' modes by 0.5% on average and 7% at most. Moving every atom changed three defects' by at most 0.2%. A mode near a band's edge can count as local in one cell and not in another, and one can be missed if it's weakly localised, above all in a gap, or if it lies mostly on a displaced neighbour. Under 1,000 cm⁻¹ HSE06's values, which come from its forces, are now and then rough. ", "definitions": "A local mode here lies outside the perfect crystal's phonon bands (over 1% above their top, or in a gap and 2.5% clear of them), and has at least 30% of its kinetic energy on the light atoms and their neighbours. The defect's other atoms may have modes of their own, which are given apart, and only where they were calculated and lie over 2% above the bands. The point group is that of the atoms within about 3 Å of the defect, to 0.05 Å. Modes that it makes degenerate are given as one, at their mean, since the cell's shape and its k-points can split them, and can lower the point group too. Wavenumbers are harmonic unless they're called anharmonic, and are for each element's commonest isotope. Whether a mode shows in infrared absorption or Raman scattering isn't calculated. A light atom's force constants and own wavenumbers are with every other atom held, along its three principal axes, and aren't lines of a spectrum. Its quartiles are those of the wavenumbers among which its kinetic energy along that axis is shared once all atoms move. Inside the host's bands these are rough, since they rest mostly on the perfect crystal's force constants, and are no sharp lines. A small v is a vacancy.", "notes": ["PBEsol has no value for a mode that may mix strongly with others in that method, or that it found unstable."], "structure_in_r²SCAN": {"shape": "One O lies 0.94 Å from a 4-fold site of P, with 2 Ga at 1.90 Å and 1 Mg at 1.99 Å. One Mg lies 0.70 Å from a 4-fold site of Ga, with 1 O at 1.99 Å, 3 P at 2.59 to 2.63 Å and 3 Ga at 2.90 to 3.26 Å. Those two atoms are 1.99 Å apart.", "point_group": "Cs", "atoms_Å": {"O#1": "0.000 0.000 0.000", "Mg#2": "1.804 -0.596 0.596", "Ga#3": "-0.650 1.525 0.939", "Ga#4": "-0.650 -0.938 -1.525", "P#5": "3.484 0.352 2.318", "P#6": "3.484 -2.318 -0.352", "P#7": "0.824 -2.324 2.324", "Ga#8": "2.137 1.444 -1.444", "P#9": "0.904 2.984 -2.984", "P#10": "0.784 2.969 2.290", "P#11": "0.784 -2.290 -2.969"}, "largest_force_left_eV/Å": 0.006}, "electrons_in_r²SCAN": {"net_spin_μB": 0, "least_gap_within_one_spin_at_the_k_point_eV": 1.15, "energies_of_other_net_spins_above_it_unrelaxed_with_64_sites_and_one_k_point_eV": {"2 μB": 1.29}}, "top_of_the_host's_phonon_bands_in_r²SCAN": "398 cm⁻¹, from the force constants of a perfect cell of 216 sites. Those lack the long-range field of the longest longitudinal optical waves, which may lie higher, or in a gap. Without that field a gap among the optical bands can also close, and a mode in it then isn't listed.", "local_modes": [{"r²SCAN_wavenumber_cm⁻¹": 564, "degeneracy": 1, "lies": "42% above the host's phonon bands", "shares_of_its_kinetic_energy": {"O#1": 0.89, "Ga#3": 0.04, "Ga#4": 0.04}, "moves_for_a_longest_of_1": {"O#1": "0.00 -0.71 -0.71", "Ga#3": "-0.03 0.09 0.05", "Ga#4": "0.03 0.05 0.09"}, "changes_of_bonds_with_those_moves": {"O#1–Ga#3": 1.02, "O#1–Ga#4": -1.02}, "direction_of_O#1's_move": "0° from a ⟨110⟩ direction", "isotopes_in_r²SCAN": [{"change": "¹⁸O in place of ¹⁶O at O#1", "wavenumber_cm⁻¹": 536, "shift_cm⁻¹": -28.7}], "by_method_with_64_sites_and_one_k_point_cm⁻¹": {"r²SCAN": 561, "HSE06": 561, "PBEsol": 521, "RPBE": 514}, "methods'_range_as_%_of_their_mean": 8.7}, {"r²SCAN_wavenumber_cm⁻¹": 504, "degeneracy": 1, "lies": "27% above the host's phonon bands", "motion": "It's shared by O#1 and Mg#2.", "shares_of_its_kinetic_energy": {"O#1": 0.72, "Mg#2": 0.23}, "moves_for_a_longest_of_1": {"O#1": "-0.91 0.29 -0.30", "Mg#2": "0.41 -0.14 0.14", "Ga#3": "0.04 -0.05 -0.01", "Ga#4": "0.04 0.01 0.05"}, "changes_of_bonds_with_those_moves": {"O#1–Ga#3": -0.46, "O#1–Ga#4": -0.46, "O#1–Mg#2": 1.46, "Mg#2–P#6": -0.35, "Mg#2–P#5": -0.36, "Mg#2–Ga#8": 0.16}, "direction_of_O#1's_move": "25° from a ⟨100⟩ direction", "isotopes_in_r²SCAN": [{"change": "¹⁸O in place of ¹⁶O at O#1", "wavenumber_cm⁻¹": 484, "shift_cm⁻¹": -20.4}, {"change": "²⁶Mg in place of ²⁴Mg at Mg#2", "wavenumber_cm⁻¹": 500, "shift_cm⁻¹": -4.3}], "by_method_with_64_sites_and_one_k_point_cm⁻¹": {"r²SCAN": 503, "HSE06": 497, "PBEsol": 488, "RPBE": 492}, "methods'_range_as_%_of_their_mean": 3.0}, {"r²SCAN_wavenumber_cm⁻¹": 317, "degeneracy": 1, "lies": "in the gap between the host's phonon bands, from 255 to 329 cm⁻¹", "motion": "It's mostly a motion of other atoms, with under a tenth of its kinetic energy on O#1 and Mg#2.", "shares_of_its_kinetic_energy": {"P#7": 0.31, "P#9": 0.12, "Mg#2": 0.08, "P#11": 0.07, "P#10": 0.07}, "moves_for_a_longest_of_1": {"O#1": "0.19 -0.06 0.08", "Mg#2": "0.40 0.33 -0.26", "Ga#3": "-0.06 0.00 -0.03", "Ga#4": "-0.07 0.04 0.01", "P#5": "-0.11 -0.12 -0.18", "P#6": "-0.13 0.10 0.08", "P#7": "-0.67 -0.54 0.51", "Ga#8": "0.00 -0.07 0.08", "P#9": "-0.37 0.36 -0.36", "P#10": "0.01 0.36 0.31", "P#11": "0.17 -0.29 -0.36"}, "changes_of_bonds_with_those_moves": {"Mg#2–P#6": -0.32, "Mg#2–P#5": -0.44, "Mg#2–P#7": 1.47, "Mg#2–Ga#8": -0.57}, "isotopes_in_r²SCAN": [{"change": "²⁶Mg in place of ²⁴Mg at Mg#2", "wavenumber_cm⁻¹": 316, "shift_cm⁻¹": -1.0}], "note": "In a cell of 64 sites with one k-point it changed its shape, or by over 6%, so its value is less sure, and the methods aren't compared on it."}, {"r²SCAN_wavenumber_cm⁻¹": 286, "degeneracy": 1, "lies": "in the gap between the host's phonon bands, from 255 to 329 cm⁻¹", "shares_of_its_kinetic_energy": {"Mg#2": 0.15, "P#6": 0.13, "P#5": 0.13, "Ga#3": 0.09, "Ga#4": 0.09, "O#1": 0.04}, "moves_for_a_longest_of_1": {"O#1": "0.01 -0.45 0.45", "Mg#2": "0.92 -0.28 0.29", "Ga#3": "-0.23 0.35 0.16", "Ga#4": "-0.23 -0.16 -0.35", "P#5": "0.53 0.41 0.49", "P#6": "0.53 -0.50 -0.41", "Ga#8": "0.08 0.08 -0.08", "P#9": "0.02 -0.11 0.12", "P#10": "0.11 0.18 0.22", "P#11": "0.11 -0.21 -0.18"}, "changes_of_bonds_with_those_moves": {"O#1–Ga#3": 0.58, "O#1–Ga#4": 0.58, "O#1–Mg#2": 0.72, "Mg#2–P#6": 0.15, "Mg#2–P#5": 0.14, "Mg#2–Ga#8": 0.42}, "isotopes_in_r²SCAN": [{"change": "¹⁸O in place of ¹⁶O at O#1", "wavenumber_cm⁻¹": 285, "shift_cm⁻¹": -0.6}, {"change": "²⁶Mg in place of ²⁴Mg at Mg#2", "wavenumber_cm⁻¹": 284, "shift_cm⁻¹": -1.8}]}], "light_atoms_in_r²SCAN": [{"atom": "O#1", "neighbours_Å": {"Ga#3": 1.905, "Ga#4": 1.905, "Mg#2": 1.991}, "principal_axes": [{"axis": "0.00 0.71 0.71", "force_constant_eV/Å²": 16.9, "own_wavenumber_cm⁻¹": 536, "quartiles_cm⁻¹": [560, 560, 560]}, {"axis": "0.90 -0.30 0.30", "force_constant_eV/Å²": 11.8, "own_wavenumber_cm⁻¹": 448, "quartiles_cm⁻¹": [360, 500, 500]}, {"axis": "0.43 0.64 -0.64", "force_constant_eV/Å²": 2.79, "own_wavenumber_cm⁻¹": 218, "quartiles_cm⁻¹": [190, 220, 220]}]}, {"atom": "Mg#2", "neighbours_Å": {"O#1": 1.991, "P#6": 2.586, "P#5": 2.586, "P#7": 2.633, "Ga#8": 2.903}, "principal_axes": [{"axis": "-0.93 0.25 -0.25", "force_constant_eV/Å²": 10.3, "own_wavenumber_cm⁻¹": 342, "quartiles_cm⁻¹": [220, 330, 390]}, {"axis": "0.00 0.70 0.71", "force_constant_eV/Å²": 5.57, "own_wavenumber_cm⁻¹": 251, "quartiles_cm⁻¹": [200, 240, 320]}, {"axis": "0.36 0.66 -0.66", "force_constant_eV/Å²": 3.9, "own_wavenumber_cm⁻¹": 210, "quartiles_cm⁻¹": [140, 220, 240]}]}], "bonds_by_method_with_64_sites_and_one_k_point_Å": {"mean from O#1 to Ga#3 and Ga#4": {"r²SCAN": 1.907, "HSE06": 1.897, "PBEsol": 1.911, "RPBE": 1.928}, "Mg#2–O#1": {"r²SCAN": 1.998, "HSE06": 2.001, "PBEsol": 2.004, "RPBE": 2.007}}, "host_crystal": {"primitive_cell_Å": ["2.7260 -2.7260 0.0000", "-2.7260 0.0000 -2.7260", "2.7260 2.7260 0.0000"], "supercell_matrices": {"64 sites": [[-2, -4, -2], [-2, 0, 2], [-2, 0, -2]]}}, "run_times": ["r²SCAN relaxation, force constants and local modes, in VASP, in the small cell, on a 2×2×2 k-mesh (64 atoms): 12,765 s on 32 vCPUs (Intel Xeon).", "r²SCAN relaxation and displacements, in VASP, in the small cell (64 atoms): 1,523 s on 16 vCPUs (Intel Xeon).", "HSE06 relaxation and displacements, in VASP, in the small cell (64 atoms): 3,302 s on 32 vCPUs (AMD EPYC).", "PBEsol relaxation and displacements, in VASP, in the small cell (64 atoms): 573 s on 16 vCPUs (Intel Xeon).", "RPBE relaxation and displacements, in VASP, in the small cell (64 atoms): 618 s on 16 vCPUs (AMD EPYC).", "r²SCAN single point at another spin, in VASP, in the small cell (64 atoms): 251 s on 16 vCPUs (AMD EPYC)."]}